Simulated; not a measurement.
{"property": "ideal tensile strength", "host": "Ni2Al3", "host_structure": "D5₁₃", "load": "tension along [1 0 -1 0]", "series": ["Ideal strengths of D5₁₃ Ni2Al3", "The ideal strength of D5₁₃ crystals in tension along [1 0 -1 0]"], "definition": "The crystal is stretched along [1 0 -1 0], which is z, with its atoms and the other five stresses relaxed. The x axis is along [-1 2 -1 0]. The ideal strength is the first peak of the true stress against the engineering strain, along a path that keeps the cell's periodicity and the symmetry that the load leaves. It is an upper bound for a crystal with no defects, and real ones usually fail far below it.", "method": "r²SCAN, PBEsol and RPBE each relaxed the crystal and followed its own path, in VASP 6.6.1 (a patched build), in a cell of 5 atoms with 1,152 k-points and Methfessel–Paxton smearing of 0.2 eV. All values are from plane waves to 600 eV and the PAW datasets Ni_sv_GW and Al. Stresses were corrected for the basis's Pulay stress. An optimiser of ours relaxed whatever the load's symmetry leaves free, until what was left should change the stress by about 1% or 0.02 GPa, though a point, even the peak, can be some 6% high where the crystal is about to give way. The highest point was then nudged, within that symmetry, and relaxed again more tightly. A fall of under 2% or 0.12 GPa isn't counted as a peak. The peak is the highest calculated point, so its strain can be off by half a step, and its stress can be about 2% low. The runs had no spin, and at the highest stress a start from parallel moments found no lower state. r²SCAN's path was tested near its highest stress, and further back if it was unstable there. The test took the phonons by finite displacements (Phonopy), at the 4 wavevectors of a supercell of 20 atoms with 144 k-points, and long waves in every direction from the elastic constants under that stress. It misses instabilities at other wavevectors, and any that has healed by that strain. Wavevectors are in the conventional cell's reciprocal vectors. There is no spin–orbit coupling, zero-point motion or temperature.", "known_errors": "On the cases calculated so far, the main method missed its check against published measurements, most of them taken from abstracts or at second hand: the limit in tension should be at least the strength of the best whiskers, nanowires and sheets, and was 2.4 times that at the median of 31 axes. But it was over 10% below in 5, mostly fcc metals along [1 1 0], whose measurements are themselves doubtful. Over all, the order was right in 84% of the pairs whose measurements differ by over 30%. In a sample of cases, a finer k-mesh with less smearing moved most peaks by under 1%, but several metals' by up to 7%. Where a curve pauses, the mesh can also decide whether that pause counts as the first peak, and so change the value severalfold. Single points in a second code, our DFT code, on the same structures gave most peak stresses within 2%, and all over 1 GPa within 6%. A metal's first slope is less certain than its peak. ", "peak_stress_GPa": {"r2SCAN": 20.5, "PBEsol": 18.5, "RPBE": 16.6}, "agreement": "The methods span 3.9 GPa, or 21% of their mean size.", "strain_at_the_peak_percent": {"r2SCAN": 17.5, "PBEsol": 17.5, "RPBE": 17.5}, "how_the_path_ends": {"r2SCAN, PBEsol and RPBE": "The stress passes through a smooth peak."}, "earlier_instability": "In r²SCAN no tested phonon or long wave is clearly unstable at a strain of 15.0%, where the stress is 97% of its highest.", "peak_stress_over_modulus_under_this_load_r2SCAN": 0.086, "unstrained_crystal": {"space_group": "P-3m1 (164)", "conventional_cell_to_which_the_indices_refer": {"r2SCAN": {"a_ang": 4.002, "c_ang": 4.86, "gamma": 120.0}, "PBEsol": {"a_ang": 4.004, "c_ang": 4.864, "gamma": 120.0}, "RPBE": {"a_ang": 4.072, "c_ang": 4.942, "gamma": 120.0}}, "modulus_under_this_load_from_the_elastic_constants_r2SCAN_GPa": 238, "the_same_from_a_parabola_through_the_path's_first_three_points_r2SCAN_GPa": 234, "structure_r2SCAN": {"cell_ang": [[-2.001, 0.0, 3.466], [4.002, 0.0, 0.0], [0.0, 4.86, 0.0]], "atoms_ang": ["Ni 2.001 0.710 1.155", "Ni 0.000 4.150 2.311", "Al 0.000 0.000 0.000", "Al 2.001 3.151 1.155", "Al 0.000 1.709 2.311"]}}, "path_r2SCAN": {"columns": ["strain_percent", "stress_GPa", "energy_meV_per_atom", "volume_change_percent", "strain_along_x_percent", "strain_along_y_percent", "the_Ni–Al_bond_that_stretches_most_ang"], "rows": ["0.0 | 0.02 | 0.0 | 0.0 | 0.0 | 0.0 | 2.417", "1.0 | 2.3 | 1.0 | 0.6 | -0.3 | -0.1 | 2.437", "2.5 | 5.51 | 5.9 | 1.4 | -0.7 | -0.3 | 2.466", "5.0 | 10.0 | 22.1 | 2.8 | -1.5 | -0.6 | 2.517", "7.5 | 13.7 | 46.6 | 4.1 | -2.4 | -0.8 | 2.568", "10.0 | 16.5 | 77.3 | 5.3 | -3.4 | -0.9 | 2.619", "12.5 | 18.5 | 112.3 | 6.4 | -4.5 | -1.0 | 2.672", "15.0 | 19.9 | 150.5 | 7.4 | -5.6 | -1.1 | 2.726", "17.5 | 20.5 | 190.2 | 8.3 | -6.8 | -1.1 | 2.774", "20.0 | 20.4 | 229.7 | 8.9 | -8.2 | -1.1 | 2.829", "22.5 | 19.8 | 267.7 | 9.3 | -9.9 | -0.9 | 2.873"]}, "tests_of_stability_r2SCAN": {"columns": ["strain_percent", "lowest_phonon", "stiffness_of_the_softest_long_wave_GPa"], "rows": ["15.0 | 2.62 THz at q = (0, 0.5, 0.5) | 18.2"]}, "path_PBEsol_strain_percent_and_stress_GPa": "0.0 -0.02; 1.0 2.18; 2.5 5.13; 5.0 9.3; 7.5 12.7; 10.0 15.2; 12.5 17.1; 15.0 18.3; 17.5 18.5; 20.0 18.1; 22.5 17.3", "path_RPBE_strain_percent_and_stress_GPa": "0.0 -0.01; 1.0 1.93; 2.5 4.55; 5.0 8.32; 7.5 11.3; 10.0 13.5; 12.5 15.1; 15.0 16.2; 17.5 16.6; 20.0 16.4; 22.5 15.7", "at_the_highest_stress_r2SCAN": {"space_group": "C2/m (12)", "stresses_xx_yy_zz_yz_xz_xy_GPa_tension_positive": [0.0, -0.01, 20.5, 0.0, 0.0, 0.0], "bonds_in_the_cell_with_their_lengths_unstrained_and_here_ang": ["2 Ni–Al: 2.52 to 2.89", "2 Ni–Al: 2.42 to 2.77", "1 Ni–Ni: 2.71 to 3.10", "2 Al–Al: 2.87 to 3.25", "1 Al–Al: 2.72 to 2.88", "2 Al–Al: 2.72 to 2.78", "4 Ni–Al: 2.52 to 2.53", "2 more sets", "2 Ni–Al: 2.42 to 2.41", "2 Ni–Al: 2.44 to 2.40", "2 Ni–Ni: 2.71 to 2.66"], "structure": {"cell_ang": [[-1.865, 0.0, 4.072], [3.73, 0.0, 0.0], [0.0, 4.805, -0.091]], "atoms_ang": ["Ni 1.865 0.691 1.386", "Ni 0.000 4.114 2.596", "Al 0.000 0.000 0.000", "Al 1.865 3.086 1.222", "Al 0.000 1.720 2.759"]}}, "run_times": ["r²SCAN relaxation of the crystal, in VASP (5 atoms): 418 s on 32 vCPUs (AMD EPYC).", "r²SCAN relaxations along the path, in VASP (5 atoms): 1,417 s on 32 vCPUs (AMD EPYC).", "r²SCAN single point at the peak, and a trial of moments, in VASP (5 atoms): 256 s on 32 vCPUs (Intel Xeon).", "r²SCAN phonons and stiffness of the unstrained crystal, in VASP (30 atoms): 4,921 s on 32 vCPUs (AMD EPYC).", "r²SCAN phonons and stiffness of the strained crystal, in VASP (20 atoms): 8,012 s on 32 vCPUs (AMD EPYC).", "PBEsol relaxation of the crystal, in VASP (5 atoms): 74 s on 32 vCPUs (AMD EPYC).", "PBEsol relaxations along the path, in VASP (5 atoms): 704 s on 32 vCPUs (Intel Xeon).", "RPBE relaxation of the crystal, in VASP (5 atoms): 88 s on 32 vCPUs (AMD EPYC).", "RPBE relaxations along the path, in VASP (5 atoms): 564 s on 32 vCPUs (AMD EPYC)."]}